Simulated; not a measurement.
{"material": "I-42m Cu₂CdSnS₄(001) on P-43m Cu₃VS₄(100)", "family": "junctions of semiconductors and insulators", "design": {"substrate": "Cu3VS4", "film": "Cu2CdSnS4", "fit": 1}, "method": "One abrupt interface between two stoichiometric slabs in vacuum, at 0 K, with the film strained to the substrate. Indices are on the axes of each space group's standard setting. Each crystal was relaxed beforehand in r²SCAN+rVV10 in VASP. The learned potential PET-MAD ranked its faces and endings, and with D3 chose the arrangement, and but for magnetic metals and some other magnets set the film's thinning and inner displacements and each slab's far face, which DFT holds as they are. r²SCAN+rVV10 in our DFT code (PAW, 480 eV, dipole correction) relaxed up to 6 Å on each side of the interface, and the same atoms of each slab alone, for up to three pairs of endings. The values are those of the pair with the highest work of separation less the cost of its two cuts, which is the potential's less what the bare slabs gain in DFT. That pair's bare substrate is then looked up in a table, made once beforehand, of the slabs that this library's calculations relaxed for the same cut of that face. The lowest in the same cell and on the same k-mesh is taken, unless one on another mesh, or in a smaller cell that tiles this one, is clearly lower. Any with more paired anions is passed over. The table's slab is run as it stands, in this cell and on this k-mesh, and here it's 0.25 J/m² lower than the search's own. So the work of separation, the substrate's bare levels and the dipole are that slab's. The bare film is the search's own, and may not be its lowest. The field that carries the joined cell's band edges to the interface is still fitted with the search's own slab. Band edges are those of the unstrained bulk crystals in HSE06, plus any spin–orbit shift, lined up by the atoms' potentials in each slab's middle, and followed to the interface along any field there. The spin–orbit shifts of Cu₃VS₄ and Cu₂CdSnS₄ are from r²SCAN in VASP.", "check_against_measurements": {"summary": "The valence offsets were compared with published measurements on 103 pairs, whatever face was measured, and the conduction offsets on 40, many of them derived from measured gaps. They were 0.91 and 0.93 eV off (root mean square). Half of the valence offsets were within 0.38 eV, but 19 missed by over 1 eV, and the worst by 3.9 eV. Sorted afterwards, those with a face that is said to be made neutral by a partly filled plane, or with a warning of a field, did no better than predicting no change, and those with a gap of over 6 eV were about 1.2 eV off. The work and the dipole are unchecked. About a fifth of the library was added after this comparison: most of its magnets, ordered alloys and semimetals, every crystal of over 24 atoms, and those with Pr, Nd or a noble gas.", "properties": {"valence offset": {"bar": "missed, with a mean error in a change of 0.92 eV, against a bar of 0.35 and 1.76 for predicting no change", "least_change_taken_as_resolved": "0.95 eV"}, "conduction offset": {"bar": "missed, with a mean error in a change of 0.70 eV, against a bar of 0.35 and 1.42 for predicting no change", "least_change_taken_as_resolved": "0.95 eV"}}}, "known_limit": "Our DFT code often warns that a k-mesh, which is shifted off Γ, lacks the crystal's symmetry. For 107 bulk crystals with that warning, the HSE06 gaps were within 0.1 eV of VASP's. Its effect on the slabs is untested.", "warnings": ["Nothing tests how far the two crystals would react in time, or whether this interface could be grown. Other faces, endings or oxygen contents can give very different values."], "caution": "Some of these results are doubtful; see the notes after them.", "substrate": {"formula": "Cu3VS4", "space_group": "P-43m", "lattice_lengths_A": [5.342, 5.342, 5.342], "face": "(100)", "cells_in_the_ending": 2, "outer_planes_before_relaxing": "Cu, S₄ at 1.4 Å, Cu₄V₂ at 2.7 Å", "on_the_relaxed_bare_face": "each element's outermost atom lies at a depth of 0.0 Å for S, 1.2 Å for Cu and 1.3 Å for V", "hse06_gap_eV": 2.0, "r2scan_rvv10_gap_without_spin_orbit_coupling_eV": 1.19, "spin_orbit_coupling_included": true, "bare_ionisation_energy_eV": 6.42, "bare_electron_affinity_eV": 4.42}, "film": {"formula": "Cu2CdSnS4", "space_group": "I-42m", "lattice_lengths_A": [5.559, 5.559, 10.857], "face": "(001)", "cells_in_the_ending": 1, "outer_planes_before_relaxing": "Cu, S₂ at 1.2 Å, CdSn at 2.7 Å (the cut goes through a plane of Cu₂, and leaves it partly filled, with Cu)", "on_the_relaxed_bare_face": "each element's outermost atom lies at a depth of 0.0 Å for Cu, 0.1 Å for S, 1.7 Å for Cd and 1.7 Å for Sn", "note": "The lattice lengths are the unstrained crystal's, and the bare levels the strained film's.", "hse06_gap_eV": 1.07, "r2scan_rvv10_gap_without_spin_orbit_coupling_eV": 0.29, "spin_orbit_coupling_included": true, "bare_ionisation_energy_eV": 5.54, "bare_electron_affinity_eV": 4.47}, "fit": "2 cells of Cu₂CdSnS₄(001) on 2 of Cu₃VS₄(100), with [110] along [011], in 57.1 Å² and 160 atoms; the film is strained by −3.9% and −3.9% in the plane and +5.4% along its normal", "values": {"valence_offset_eV": 0.39, "conduction_offset_eV": -0.55, "work_of_separation_J_per_m2": 0.76, "shortest_distance_across_A": 2.26, "interface_dipole_eV": -0.5, "alignment": "straddling (type I), with the lower conduction edge in Cu₂CdSnS₄ and the higher valence edge in Cu₂CdSnS₄"}, "standard_errors": {}, "definitions": {"valence_offset_eV": "The film's valence edge less the substrate's.", "conduction_offset_eV": "The film's conduction edge less the substrate's.", "work_of_separation_J_per_m2": "The energy to part the interface into two relaxed slabs, with the film still strained.", "shortest_distance_across_A": "The shortest distance between an atom of the substrate and one of the film.", "interface_dipole_eV": "How far joining raises the film's levels against the substrate's, from where a common vacuum level puts them."}, "search": ["the learned potential PET-MAD, with D3's dispersion, relaxed 32 placings, and has a work of separation of 1.07 J/m² for this one, against its own bare slabs", "Cu₃VS₄(100) is made neutral by a partly filled outer plane, and ends, before relaxing and in 2 cells of its face, in Cu, S₄ at 1.4 Å, Cu₄V₂ at 2.7 Å", "Cu₂CdSnS₄ ends, before relaxing and in one cell of its face, in Cu, S₂ at 1.2 Å, CdSn at 2.7 Å (the cut goes through a plane of Cu₂, and leaves it partly filled, with Cu)"], "other_endings": [], "bonding": "shortest distance across 2.26 Å (S–Cu, the film's atom first); contacts within 1.17 times their covalent radii and 0.7 Å of both atoms' shortest: S–Cu 3.5 per nm² at 2.26 Å, Cu–S 7.0 per nm² at 2.31–2.45 Å", "structure": {"cell_A": [[5.342, 5.342, 0.0], [-5.342, 5.342, 0.0], [0.0, 0.0, 67.2]], "symbols": "Cu S S S S Cu Cu V Cu Cu V S S S S Cu Cu S S S S Cu Cu V Cu Cu V S S S S Cu Cu S S S S Cu Cu V Cu Cu V S S S S Cu Cu S S S S Cu Cu V Cu Cu V S S S S Cu Cu S S S S Cu Cu V Cu Cu V S S S S Cu Cu S S Cd Sn S S Cu Cu S S Cd Sn S S Cu Cu S S Cd Sn S S Cu Cu S S Cd Sn S S Cu Cu S S Cd Sn S S Cu Cu S S Cd Sn S S Cu Cu S S Cd Sn S S Cu Cu S S Cd Sn S S Cu Cu S S Cd Sn S S Cu Cu S S Cd Sn S S Cu", "substrate_atoms": 80, "positions_from_the_learned_potential_A": [[2.66, 2.67, 6.74], [-1.38, 9.3, 7.9], [1.37, 1.37, 7.9], [-1.42, 3.92, 7.88], [1.41, 6.75, 7.88], [0.0, 7.97, 9.17], [2.63, 5.35, 9.17], [-2.67, 8.01, 9.22], [-0.01, 2.7, 9.17], [-2.64, 5.33, 9.17], [2.67, 8.01, 9.12], [1.4, 3.94, 10.47], [-1.41, 6.74, 10.47], [1.4, 9.28, 10.43], [3.94, 6.74, 10.43], [2.67, 2.67, 11.87], [-2.67, 2.67, 11.83], [3.95, 3.95, 13.25], [1.4, 1.4, 13.25], [-1.4, 3.95, 13.25], [1.4, 6.74, 13.25], [-0.0, 8.01, 14.52], [2.67, 5.34, 14.52], [2.67, 2.67, 14.52], [0.0, 2.67, 14.52], [-2.67, 5.34, 14.52], [-2.67, 2.67, 14.52], [1.4, 3.95, 15.8], [-1.4, 6.74, 15.8], [-3.95, 3.95, 15.8], [3.95, 6.74, 15.8], [2.67, 2.67, 17.19], [-2.67, 2.67, 17.19], [3.95, 3.95, 18.59], [1.4, 1.4, 18.59], [-1.4, 3.95, 18.59], [1.4, 6.74, 18.59], [-0.0, 8.01, 19.86], [2.67, 5.34, 19.86], [2.67, 2.67, 19.86], [0.0, 2.67, 19.86], [-2.67, 5.34, 19.86], [-2.67, 2.67, 19.86], [1.4, 3.95, 21.14], [-1.4, 6.74, 21.14], [-3.95, 3.95, 21.14], [3.95, 6.74, 21.14], [2.67, 2.67, 22.53], [-2.67, 2.67, 22.53], [3.95, 3.95, 23.93], [1.4, 1.4, 23.93], [-1.4, 3.95, 23.93], [1.4, 6.74, 23.93], [-0.0, 8.01, 25.21], [2.67, 5.34, 25.21], [2.67, 2.67, 25.21], [0.0, 2.67, 25.21], [-2.67, 5.34, 25.21], [-2.67, 2.67, 25.21], [1.4, 3.95, 26.48], [-1.4, 6.74, 26.48], [-3.95, 3.95, 26.48], [3.95, 6.74, 26.48], [2.67, 2.67, 27.89], [-2.67, 2.68, 27.87], [-1.4, 9.28, 29.29], [1.4, 1.41, 29.3], [-1.39, 3.94, 29.26], [1.4, 6.75, 29.26], [0.01, 8.0, 30.55], [2.65, 5.35, 30.52], [-2.67, 8.02, 30.59], [0.01, 2.7, 30.55], [-2.65, 5.35, 30.52], [-2.67, 2.68, 30.52], [1.4, 3.97, 31.82], [-1.39, 6.72, 31.82], [-3.95, 3.98, 31.81], [3.96, 6.72, 31.81], [-2.66, 2.68, 33.2], [5.33, 5.35, 60.46], [-1.44, 1.55, 60.35], [1.42, 3.8, 60.35], [-2.68, 5.35, 58.79], [-0.01, 2.67, 58.75], [-1.3, 3.98, 57.16], [1.29, 1.37, 57.16], [2.67, 2.67, 55.91], [-0.0, 0.0, 55.9], [1.37, 4.05, 54.63], [3.97, 6.64, 54.63], [-0.0, 2.68, 53.04], [-2.67, 5.34, 53.04], [-3.97, 6.64, 51.45], [-1.38, 4.05, 51.45], [-0.0, 0.0, 50.18], [2.67, 2.68, 50.18], [-1.3, 1.38, 48.91], [1.3, 3.97, 48.9], [-2.67, 5.35, 47.32], [-0.0, 2.67, 47.32], [-1.3, 3.97, 45.73], [1.29, 1.38, 45.73], [2.67, 2.67, 44.46], [-0.0, 0.0, 44.46], [1.37, 4.05, 43.18], [3.97, 6.64, 43.18], [-0.0, 2.68, 41.59], [-2.67, 5.34, 41.6], [-3.97, 6.64, 40.01], [-1.38, 4.05, 40.0], [-5.34, 5.34, 38.73], [-2.67, 8.01, 38.73], [-1.29, 1.38, 37.47], [1.29, 3.95, 37.48], [-2.74, 5.43, 35.9], [0.02, 2.66, 35.87], [-1.31, 4.03, 34.38], [1.35, 1.48, 34.27], [0.01, 5.35, 33.07], [-0.01, 5.35, 60.46], [-1.44, 6.9, 60.35], [1.42, 9.15, 60.35], [2.66, 5.35, 58.79], [-0.01, 8.02, 58.75], [-1.3, 9.33, 57.16], [1.29, 6.71, 57.16], [-2.67, 2.67, 55.91], [-0.0, 5.34, 55.9], [-3.97, 4.05, 54.63], [-1.37, 6.64, 54.63], [-0.0, 8.02, 53.04], [2.67, 5.34, 53.04], [1.37, 6.64, 51.45], [3.96, 4.05, 51.45], [-0.0, 5.35, 50.18], [-2.67, 2.68, 50.18], [-1.3, 6.72, 48.91], [1.3, 9.31, 48.9], [2.67, 5.35, 47.32], [-0.0, 8.01, 47.32], [-1.3, 9.32, 45.73], [1.29, 6.72, 45.73], [-2.67, 2.67, 44.46], [-0.0, 5.35, 44.46], [-3.97, 4.05, 43.18], [-1.37, 6.64, 43.18], [-0.0, 8.02, 41.59], [2.67, 5.34, 41.6], [1.37, 6.64, 40.01], [3.96, 4.05, 40.0], [0.0, 5.34, 38.73], [2.67, 8.01, 38.73], [-1.28, 6.73, 37.48], [1.3, 9.31, 37.47], [2.74, 5.27, 35.9], [-0.01, 8.04, 35.87], [-1.34, 9.22, 34.28], [1.32, 6.67, 34.38], [-5.33, 5.34, 33.26]], "relaxed_positions_A": [[2.66, 2.67, 6.74], [-1.38, 9.3, 7.9], [1.37, 1.37, 7.9], [-1.42, 3.92, 7.88], [1.41, 6.75, 7.88], [0.0, 7.97, 9.17], [2.63, 5.35, 9.17], [-2.67, 8.01, 9.22], [-0.01, 2.7, 9.17], [-2.64, 5.33, 9.17], [2.67, 8.01, 9.12], [1.4, 3.94, 10.47], [-1.41, 6.74, 10.47], [1.4, 9.28, 10.43], [3.94, 6.74, 10.43], [2.67, 2.67, 11.87], [-2.67, 2.67, 11.83], [3.95, 3.95, 13.25], [1.4, 1.4, 13.25], [-1.4, 3.95, 13.25], [1.4, 6.74, 13.25], [0.0, 8.01, 14.52], [2.67, 5.34, 14.52], [2.67, 2.67, 14.52], [0.0, 2.67, 14.52], [-2.67, 5.34, 14.52], [-2.67, 2.67, 14.52], [1.4, 3.95, 15.8], [-1.4, 6.74, 15.8], [-3.95, 3.95, 15.8], [3.95, 6.74, 15.8], [2.67, 2.67, 17.19], [-2.67, 2.67, 17.19], [3.95, 3.95, 18.59], [1.4, 1.4, 18.59], [-1.4, 3.95, 18.59], [1.4, 6.74, 18.59], [0.0, 8.01, 19.86], [2.67, 5.34, 19.86], [2.67, 2.67, 19.86], [0.0, 2.67, 19.86], [-2.67, 5.34, 19.86], [-2.67, 2.67, 19.86], [1.4, 3.95, 21.14], [-1.4, 6.74, 21.14], [-3.95, 3.95, 21.14], [3.95, 6.74, 21.14], [2.67, 2.67, 22.53], [-2.67, 2.67, 22.53], [3.95, 3.95, 23.93], [1.4, 1.4, 23.93], [-1.4, 3.95, 23.93], [1.4, 6.74, 23.93], [0.0, 8.01, 25.21], [2.67, 5.34, 25.21], [2.67, 2.67, 25.21], [0.0, 2.67, 25.21], [-2.67, 5.34, 25.21], [-2.67, 2.67, 25.21], [1.4, 3.95, 26.48], [-1.4, 6.74, 26.48], [-3.95, 3.95, 26.48], [3.95, 6.74, 26.48], [2.67, 2.67, 27.89], [-2.67, 2.67, 27.87], [-1.39, 9.28, 29.28], [1.4, 1.41, 29.28], [-1.39, 3.94, 29.25], [1.4, 6.75, 29.25], [-0.0, 8.0, 30.54], [2.66, 5.34, 30.51], [-2.67, 8.02, 30.59], [0.01, 2.69, 30.54], [-2.65, 5.35, 30.51], [-2.67, 2.68, 30.53], [1.39, 3.98, 31.8], [-1.38, 6.72, 31.81], [-3.95, 3.97, 31.81], [3.96, 6.72, 31.81], [-2.67, 2.68, 33.19], [5.34, 5.35, 60.45], [-1.43, 1.55, 60.35], [1.42, 3.8, 60.35], [-2.67, 5.34, 58.78], [-0.0, 2.67, 58.74], [-1.3, 3.98, 57.15], [1.3, 1.37, 57.15], [2.68, 2.67, 55.91], [0.0, 0.0, 55.9], [1.37, 4.05, 54.62], [3.97, 6.64, 54.62], [0.0, 2.67, 53.03], [-2.67, 5.34, 53.04], [-3.96, 6.64, 51.45], [-1.37, 4.05, 51.44], [0.0, 0.0, 50.17], [2.67, 2.67, 50.18], [-1.3, 1.38, 48.9], [1.3, 3.97, 48.9], [-2.67, 5.34, 47.31], [0.0, 2.67, 47.31], [-1.29, 3.97, 45.72], [1.3, 1.37, 45.72], [2.68, 2.67, 44.45], [0.0, 0.0, 44.45], [1.37, 4.05, 43.18], [3.97, 6.64, 43.18], [0.0, 2.67, 41.59], [-2.67, 5.34, 41.59], [-3.96, 6.64, 40.0], [-1.37, 4.05, 40.0], [-5.34, 5.34, 38.73], [-2.67, 8.01, 38.73], [-1.3, 1.37, 37.46], [1.29, 3.96, 37.47], [-2.74, 5.43, 35.9], [0.02, 2.65, 35.87], [-1.31, 4.04, 34.37], [1.37, 1.48, 34.26], [0.0, 5.35, 33.04], [-0.0, 5.35, 60.45], [-1.43, 6.89, 60.35], [1.42, 9.14, 60.35], [2.67, 5.34, 58.78], [-0.0, 8.01, 58.74], [-1.3, 9.32, 57.15], [1.3, 6.71, 57.15], [-2.67, 2.67, 55.91], [0.0, 5.34, 55.9], [-3.97, 4.05, 54.62], [-1.37, 6.64, 54.62], [0.0, 8.02, 53.03], [2.67, 5.34, 53.04], [1.38, 6.64, 51.45], [3.97, 4.05, 51.44], [0.0, 5.34, 50.17], [-2.67, 2.67, 50.18], [-1.3, 6.72, 48.9], [1.3, 9.31, 48.9], [2.67, 5.34, 47.31], [0.0, 8.01, 47.31], [-1.29, 9.31, 45.72], [1.3, 6.72, 45.72], [-2.67, 2.67, 44.45], [0.0, 5.34, 44.45], [-3.97, 4.05, 43.18], [-1.37, 6.64, 43.18], [0.0, 8.02, 41.59], [2.67, 5.34, 41.59], [1.38, 6.64, 40.0], [3.97, 4.05, 40.0], [0.0, 5.34, 38.74], [2.67, 8.01, 38.73], [-1.28, 6.73, 37.47], [1.31, 9.31, 37.46], [2.74, 5.26, 35.9], [-0.01, 8.04, 35.87], [-1.36, 9.21, 34.26], [1.31, 6.66, 34.37], [-5.33, 5.34, 33.28]], "largest_force_eV_per_A": 0.026}, "notes_on_the_results": {"warnings": ["Cu₃VS₄'s bare levels, and so the dipole, are those of its partly filled plane, and may be far from a real surface's. So may the line-up, where the crystals hardly bond.", "Cu₂CdSnS₄'s bare levels, and so the dipole, are those of its partly filled plane, and may be far from a real surface's. So may the line-up, where the crystals hardly bond.", "Alone, the slab of Cu₃VS₄ has rearranged, moving an atom of Cu by 3.8 Å. Its bare levels are that slab's, and the work is measured against it.", "The method joins the film to the table's slab again only where under 0.5 J/m² of work is left, so this joined cell is the search's own, and may not be the lowest. A lower one would have a higher work, and could have another line-up and dipole.", "The comparison with measurements had each search's own bare slabs and joined cell, so it doesn't test a work that is found this way."]}, "run_times": ["structure search with the learned potential PET-MAD and D3 (160 atoms): 199 s on 16 vCPUs (AMD EPYC).", "r²SCAN+rVV10 potentials and edges of a bulk crystal in our DFT code, 2 runs (8 atoms): 5 to 8 s each on 16 vCPUs (AMD EPYC).", "HSE06 band edges of a bulk crystal in our DFT code, 2 runs (8 atoms): 10 to 13 s each on 16 vCPUs (AMD EPYC).", "r²SCAN+rVV10 relaxation of a slab in our DFT code, 3 runs (80 to 160 atoms): 78 to 250 s each on 16 vCPUs (Intel Xeon).", "r²SCAN+rVV10 single point of a slab in our DFT code (160 atoms): 255 s on 60 vCPUs (Intel Xeon).", "r²SCAN+rVV10 single point of a slab in our DFT code, 2 runs (80 atoms): 84 to 117 s each on 16 vCPUs (Intel Xeon).", "r²SCAN+rVV10 single point of the table's slab in our DFT code (80 atoms): 148 s on 16 vCPUs (Intel Xeon).", "HSE06 band edges of Cu₃VS₄, at listed points and over the zone, in our DFT code (8 atoms): 15 s on 16 vCPUs (Intel Xeon).", "HSE06 band edges of Cu₂CdSnS₄, at listed points and over the zone, in our DFT code (8 atoms): 20 s on 16 vCPUs (AMD EPYC)."]}